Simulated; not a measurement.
{"material": "P4/nmm HfSiS(001) on F-43m BeS(100)", "family": "metals on semiconductors and insulators", "design": {"substrate": "BeS", "film": "HfSiS", "fit": 1}, "method": "One abrupt interface between two stoichiometric slabs in vacuum, at 0 K, with the film strained to the substrate. Indices are on the axes of each space group's standard setting. Each crystal was relaxed beforehand in r²SCAN+rVV10 in VASP. The learned potential PET-MAD ranked its faces and endings, and with D3 chose the arrangement, and but for magnetic metals and some other magnets set the film's thinning and inner displacements and each slab's far face, which DFT holds as they are. r²SCAN+rVV10 in our DFT code (PAW, 480 eV, dipole correction) relaxed up to 6 Å on each side of the interface, and the same atoms of each slab alone, for up to three pairs of endings. The values are those of the pair with the highest work of separation less the cost of its two cuts, which is the potential's less what the bare slabs gain in DFT. Band edges are those of the unstrained bulk crystals in HSE06, plus any spin–orbit shift from r²SCAN in VASP, lined up by the atoms' potentials in each slab's middle, and followed to the interface along any field there.", "check_against_measurements": {"summary": "The barriers were compared with published measurements on 249 pairs, whatever face was measured and with a pair's two barriers related by its measured gap, and were 0.45 eV off for electrons and 0.53 for holes (root mean square), with the largest misses on wide gaps. Their differences between two substrates under one metal beat predicting none, though for electrons only narrowly without the gaps of over 5 eV, but those between two metals on one substrate didn't: they were 0.44 eV off against 0.38, though 70% of those measured at 0.2 eV or more had the right sign. The works were compared with those of 62 pairs, mostly from liquid drops on ceramics or glass and then raised by 28% (the median by which the solid metals' calculated surface energies exceed their liquids' measured surface tensions), and were 0.76 J/m² too high on average, most of all on nitrides, SiC and diamond, and their differences were worse than predicting none (1.04 against 0.54 J/m²). The dipole is unchecked. Where two metals' barriers were calculated to differ by 0.65 eV or more, the measured difference was typically a third of that, so a ranking of metals is the calculation's, and may not hold in real contacts. The 25 electron barriers that were calculated at 0.6 eV or less, with 1.5 eV or more for holes, were 0.5 eV too low on average. About a fifth of the library was added after this comparison: most of its magnets, ordered alloys and semimetals, every crystal of over 24 atoms, and those with Pr, Nd or a noble gas. Eleven electron barriers with those metals, seven of them Cr's, were then 0.77 eV off, or 0.43 without Cr on BN, which was 2.2 eV too low. Three more were stopped unfinished.", "properties": {"electron barrier": {"bar": "missed, with an error in a change of substrate of 0.63 eV, against a bar of 0.40 and 1.31 for predicting no change", "least_change_taken_as_resolved": "0.65 eV"}, "hole barrier": {"bar": "missed, with an error in a change of substrate of 0.80 eV, against a bar of 0.40 and 1.71 for predicting no change", "least_change_taken_as_resolved": "0.8 eV"}}, "failed": {"a barrier's change between two metals on one substrate": "an error of 0.44 eV, against a bar of 0.40 and 0.38 for predicting no change", "work of separation": "an error in a change of 1.04 J/m², against a bar of 0.45 and 0.54 for predicting no change"}}, "known_limit": "Against measurements of liquid metals on crystals with a gap, this method's works of separation did worse than predicting no change. They are those of ideal, clean faces, and can be many times the measured ones, above all on diamond, SiC and nitrides. Our DFT code often warns that a k-mesh, which is shifted off Γ, lacks the crystal's symmetry. For 107 bulk crystals with that warning, the HSE06 gaps were within 0.1 eV of VASP's. Its effect on the slabs is untested.", "warnings": ["Nothing tests how far the two crystals would react in time, or whether this interface could be grown. Other faces, endings or oxygen contents can give very different values."], "caution": "Some of these results are doubtful; see the notes after them.", "substrate": {"formula": "BeS", "space_group": "F-43m", "lattice_lengths_A": [4.865, 4.865, 4.865], "face": "(100)", "cells_in_the_ending": 2, "outer_planes_before_relaxing": "Be, S₂ at 1.2 Å, Be₂ at 2.4 Å", "on_the_relaxed_bare_face": "each element's outermost atom lies at a depth of 0.0 Å for Be and 0.2 Å for S", "hse06_gap_eV": 4.08, "r2scan_rvv10_gap_without_spin_orbit_coupling_eV": 3.53, "spin_orbit_coupling_included": false, "bare_ionisation_energy_eV": 6.62, "bare_electron_affinity_eV": 2.55}, "film": {"formula": "HfSiS", "space_group": "P4/nmm", "lattice_lengths_A": [3.515, 3.515, 7.999], "face": "(001)", "cells_in_the_ending": 1, "outer_planes_before_relaxing": "S, Hf at 0.9 Å", "on_the_relaxed_bare_face": "each element's outermost atom lies at a depth of 0.0 Å for S, 1.0 Å for Hf and 3.2 Å for Si", "note": "The lattice lengths are the unstrained crystal's, and the bare levels the strained film's.", "bare_work_function_eV": 4.69}, "fit": "2 cells of HfSiS(001) on 2 of BeS(100), with [1-10] along [001], in 23.7 Å² and 56 atoms; the film is strained by −2.1% and −2.1% in the plane and +2.3% along its normal", "values": {"electron_barrier_eV": 2.55, "hole_barrier_eV": 1.52, "work_of_separation_J_per_m2": 0.78, "shortest_distance_across_A": 2.27, "interface_dipole_eV": -0.41}, "standard_errors": {}, "definitions": {"electron_barrier_eV": "The substrate's conduction edge less the Fermi level.", "hole_barrier_eV": "The Fermi level less the substrate's valence edge.", "work_of_separation_J_per_m2": "The energy to part the interface into two relaxed slabs, with the film still strained.", "shortest_distance_across_A": "The shortest distance between an atom of the substrate and one of the film.", "interface_dipole_eV": "How far joining raises the film's levels against the substrate's, from where a common vacuum level puts them."}, "search": ["the learned potential PET-MAD, with D3's dispersion, relaxed 32 placings of 2 pairs of endings, and has a work of separation of 0.92 J/m² for this one", "BeS(100) is made neutral by a partly filled outer plane, and ends, before relaxing and in 2 cells of its face, in Be, S₂ at 1.2 Å, Be₂ at 2.4 Å", "HfSiS ends, before relaxing and in one cell of its face, in S, Hf at 0.9 Å"], "other_endings": ["in the same DFT with BeS ending in S, Be₂ at 1.2 Å, S₂ at 2.4 Å, which ranks 0.64 J/m² behind: electron barrier 0.65 eV, hole barrier 3.42 eV, dipole −0.52 eV and work of separation 0.23 J/m², with a bare ionisation energy of 8.63 eV for BeS and Hf–S nearest across (its joined cell's furthest atom, of Be, moved 0.42 Å)"], "bonding": "shortest distance across 2.27 Å (S–Be, the film's atom first); contacts within 1.17 times their covalent radii and 0.7 Å of both atoms' shortest: S–Be 8.5 per nm² at 2.27 Å, Hf–S 8.5 per nm² at 3.21 Å", "structure": {"cell_A": [[3.44, 3.44, 0.0], [-3.44, 3.44, 0.0], [0.0, 0.0, 48.0]], "symbols": "Be S S Be Be S S Be Be S S Be Be S S Be Be S S Be Be S S Be Be S S Be Be S S Be S Hf Si Si Hf S S Hf Si Si Hf S S Hf Si Si Hf S S Hf Si Si Hf S", "substrate_atoms": 32, "positions_from_the_learned_potential_A": [[0.0, 0.0, 7.11], [0.0, 5.02, 7.28], [-0.0, 1.86, 7.28], [-1.72, 5.16, 8.53], [1.72, 5.16, 8.53], [-1.73, 3.44, 9.75], [1.73, 3.44, 9.75], [3.44, 3.44, 10.97], [0.0, 3.44, 10.96], [0.0, 5.16, 12.17], [0.0, 1.72, 12.17], [-1.72, 5.16, 13.38], [1.72, 5.16, 13.38], [-1.72, 3.44, 14.6], [1.72, 3.44, 14.6], [0.0, 6.88, 15.82], [0.0, 3.44, 15.82], [0.0, 5.16, 17.03], [0.0, 1.72, 17.03], [-1.72, 5.16, 18.25], [1.72, 5.16, 18.25], [-1.72, 3.44, 19.46], [1.72, 3.44, 19.46], [-0.0, 0.0, 20.68], [-0.0, 3.44, 20.67], [-0.0, 5.16, 21.88], [-0.0, 1.73, 21.88], [1.72, 1.72, 23.1], [1.72, 5.16, 23.09], [-1.81, 3.44, 24.3], [1.81, 3.44, 24.3], [0.0, 3.44, 25.03], [-1.71, 3.44, 40.89], [0.01, 5.16, 39.88], [-1.71, 5.16, 37.75], [0.01, 3.44, 37.76], [-1.71, 3.44, 35.62], [0.01, 5.16, 34.68], [-1.71, 3.44, 32.69], [0.01, 5.16, 31.75], [-1.72, 5.16, 29.62], [0.0, 3.44, 29.62], [-1.74, 3.44, 27.49], [0.0, 5.11, 26.54], [1.73, 3.44, 40.89], [0.01, 1.72, 39.88], [-1.71, 1.72, 37.75], [-3.43, 3.44, 37.76], [1.73, 3.44, 35.62], [0.01, 1.72, 34.68], [1.73, 3.44, 32.69], [0.01, 1.72, 31.75], [-1.72, 1.72, 29.62], [-3.44, 3.44, 29.62], [1.74, 3.44, 27.49], [0.0, 1.77, 26.54]], "relaxed_positions_A": [[0.0, 0.0, 7.11], [0.0, 5.02, 7.28], [-0.0, 1.86, 7.28], [-1.72, 5.16, 8.53], [1.72, 5.16, 8.53], [-1.73, 3.44, 9.75], [1.73, 3.44, 9.75], [3.44, 3.44, 10.97], [0.0, 3.44, 10.96], [0.0, 5.16, 12.17], [0.0, 1.72, 12.17], [-1.72, 5.16, 13.38], [1.72, 5.16, 13.38], [-1.72, 3.44, 14.6], [1.72, 3.44, 14.6], [0.0, 6.88, 15.82], [0.0, 3.44, 15.82], [0.0, 5.16, 17.03], [0.0, 1.72, 17.03], [-1.72, 5.16, 18.25], [1.72, 5.16, 18.25], [-1.72, 3.44, 19.46], [1.72, 3.44, 19.46], [0.0, -0.0, 20.68], [0.0, 3.44, 20.67], [0.0, 5.15, 21.88], [0.0, 1.72, 21.88], [1.72, 1.72, 23.1], [1.72, 5.16, 23.1], [-1.81, 3.44, 24.31], [1.81, 3.44, 24.31], [0.0, 3.44, 25.03], [-1.71, 3.44, 40.98], [0.01, 5.16, 39.97], [-1.72, 5.16, 37.84], [0.0, 3.44, 37.84], [-1.72, 3.44, 35.71], [0.0, 5.16, 34.77], [-1.72, 3.44, 32.78], [0.0, 5.16, 31.84], [-1.72, 5.16, 29.68], [0.0, 3.44, 29.68], [-1.73, 3.44, 27.52], [0.0, 5.11, 26.57], [1.73, 3.44, 40.98], [0.01, 1.72, 39.97], [-1.72, 1.72, 37.84], [-3.44, 3.44, 37.84], [1.72, 3.44, 35.71], [0.0, 1.72, 34.77], [1.72, 3.44, 32.78], [0.0, 1.72, 31.84], [-1.72, 1.72, 29.68], [-3.44, 3.44, 29.68], [1.73, 3.44, 27.52], [0.0, 1.77, 26.57]], "largest_force_eV_per_A": 0.012}, "notes_on_the_results": {"warnings": ["BeS's bare levels, and so the dipole, are those of its partly filled plane, and may be far from a real surface's. So may the line-up, where the crystals hardly bond.", "HfSiS has few states at its Fermi level, which its faces, strain or doping can therefore move, and it's calculated without spin–orbit coupling."]}, "run_times": ["structure search with the learned potential PET-MAD and D3 (56 atoms): 161 s on 16 vCPUs (AMD EPYC).", "r²SCAN+rVV10 potentials and edges of a bulk crystal in our DFT code (2 atoms): 4 s on 16 vCPUs (AMD EPYC).", "HSE06 band edges of a bulk crystal in our DFT code (2 atoms): 6 s on 16 vCPUs (AMD EPYC).", "r²SCAN+rVV10 relaxation of a slab in our DFT code, 5 runs (24 to 56 atoms): 26 to 136 s each on 16 vCPUs (AMD EPYC, Intel Xeon).", "r²SCAN+rVV10 single point of a slab in our DFT code, 5 runs (24 to 56 atoms): 38 to 246 s each on 16 vCPUs (AMD EPYC, Intel Xeon)."]}